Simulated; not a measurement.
{"formula": "Ca4MgB3N6", "space_group": "Im-3m", "property": "phonon-limited electrical resistivity", "method": {"name": "An attempt at harmonic phonons and their coupling to the electrons by linear response in r²SCAN, without spin–orbit coupling", "program": "dft", "known_error": "In our tests, several metals that have been made had an imaginary phonon in PBEsol, and of the 48 that didn't, three had one in r²SCAN."}, "structure": {"cell": {"a": 7.111}, "sites": [["Ca", "8c", 0.25, 0.25, 0.25], ["Mg", "2a", 0, 0, 0], ["B", "6b", 0, 0.5, 0.5], ["N", "12e", 0.3109, 0, 0]], "relaxed_in": "r²SCAN", "starting_structure": "a guess, made by putting other elements into another crystal's structure, and relaxing or resizing it with learned potentials"}, "values": {"resistivity_300K_microohm_cm": null}, "ground_state": {"method": "r²SCAN", "program": "dft", "energy_above_hull_meV_per_atom": 33, "magnetic_order": "none"}, "notes_on_the_results": {"notes": ["No value is given. In r²SCAN it has an imaginary harmonic phonon, of 47.3i meV at q = (1, 0, 0) in the reciprocal axes of the cell that is given. The crystal may distort, or be held by its atoms' own motion, or the functional may be wrong. Over the three modes of that frequency, N has 53% of the atoms' mean square displacement and B 47%. Of the mean square motion between N and its nearest neighbours (B), nearly all is across the bonds.", "The remaining notes are on the crystal's structure and ground state.", "The ground state's Fermi level lies about 1.1 eV above a gap of about 2.9 eV, with 1 electron between them for every 14 atoms."]}, "run_times": {"this_property": ["r²SCAN single point, 2 runs (14 atoms): 8 s (4×4×4 k-mesh) and 15 s (8×8×8 k-mesh) on 4 vCPUs (Intel Xeon).", "r²SCAN relaxation (14 atoms, 6×6×6 k-mesh, 2 steps): 11 s on 4 vCPUs (Intel Xeon).", "r²SCAN DFPT electron–phonon coupling with its ground state, Boltzmann resistivity and Eliashberg equations, stopped early after an imaginary phonon (14 atoms, 6×6×6 k-mesh, 2×2×2 q-mesh): 1.8 min on 16 vCPUs (Intel Xeon).", "Together these used 31 vCPU-minutes."]}}